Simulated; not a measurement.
{"property": "how strain changes a point defect's energies", "host": "SiGe ordered as zinc blende", "formula": "SiGe", "defect": "an interstitial C", "symbol": "C_i", "method": "Plane-wave PAW DFT, in a supercell of 256 sites with one k-point away from Γ, Gaussian smearing of 0.01 eV and no symmetry, at 0 K and without vibrations, dispersion or spin–orbit coupling. Each charge starts from its own lowest site, structure and spin, which a search of many sites, rebonded shapes and random moves had found in r²SCAN and HSE06, without strain. HSE06 relaxed the atoms to 0.005 eV/Å without strain, and to 0.01 at each strain of the series. DD-r²SCAN and r²SCAN each moved the atoms again, without strain. Each method has its own lattice and elastic constants, and its cutoff's middle is 390 eV in HSE06, 450 eV in DD-r²SCAN and 450 eV in r²SCAN. DD-r²SCAN is a dielectric-dependent global hybrid on r²SCAN, whose 7.7% of exact exchange is the inverse of r²SCAN's optical permittivity. G₀W₀ gives only the slope of the host's gap, on r²SCAN's orbitals and lattice and among 6×6×6 k-points. Each relaxed cell was searched for lower electronic states, with an open shell's net spin held. A strained one starts from the unstrained structure and magnetic order, so another form may come lower under strain. Dipoles come from the stress less the perfect supercell's, averaged over the defect's own symmetry. Charged formation energies have Kumagai and Oba's correction, with r²SCAN's static permittivity and its slope in the strain. Their dipoles take the band edge's own slope, in place of the program's estimated offset.", "known_error": "Against measurements, and as a share of their mean size, HSE06 missed the volumes of 12 dopants in Si, Ge, GaAs and diamond by 20% on average, the pressure shifts of 16 levels in Si, Ge, GaAs and InP by 19%, and the traceless dipoles of 6 defects in Si and diamond by 26%, with every clear sign right. Most of those levels' shifts are largely the band's own. No other host was checked, and so no oxide or nitride.", "definitions": "Strain and stress are positive in tension. The conventional cell's a lies along x and its b in the plane of x and y, and tensors are listed as xx, yy, zz, yz, xz and xy. The elastic dipole is minus the formation energy's slope in the strain, with the atoms' chemical potentials fixed. The relaxation volume is that energy's slope in the pressure, where 1 Å³ is 6.24 meV/GPa. It's the crystal's change of volume at a fixed number of sites. An atom's listed neighbours are only its nearest, and may leave out bonds that are over about a tenth longer. A charged defect's values depend on where its electrons go, and have the Fermi level tied to the valence band's top unless they name the conduction band. Where a strain splits either edge, dipoles and slopes take its mean, while the series takes the highest valence state and the lowest conduction one. Under biaxial strain the crystal is a film on the named plane with a free face, and under uniaxial stress a bar along the named direction with free sides, both by linear elasticity. Slopes are for the printed orientation under each equivalent plane or direction. The series takes at each sign the one that lowers the energy most, as if the defect could turn. Each charge is oriented and turned by itself, so the difference of two charges' printed slopes needn't be a level's.", "notes": [], "host_crystal": {"space_group": "F-43m", "a_b_c_Å": {"HSE06": [5.551, 5.551, 5.551], "DD-r²SCAN": [5.539, 5.539, 5.539], "r²SCAN": [5.547, 5.547, 5.547]}, "volume_per_atom_Å3": {"HSE06": 21.38, "DD-r²SCAN": 21.24, "r²SCAN": 21.33}, "bulk_modulus_GPa": {"HSE06": 85, "DD-r²SCAN": 87, "r²SCAN": 84}, "elastic_constants_in_HSE06_GPa": {"C11": 150, "C12": 53, "C44": 76}, "band_gap_eV": {"HSE06": 1.1, "DD-r²SCAN": 1.08, "r²SCAN": 0.77}, "gap_under_pressure_meV_per_GPa": {"HSE06": -17.6, "DD-r²SCAN": -16.5, "r²SCAN": -17.5, "G₀W₀": -11.4}, "dipole_to_add_per_unit_charge_for_the_conduction_band_in_HSE06_eV": [-1.5, -1.5, -1.5, 0.0, 0.0, 0.0]}, "states": [{"charge": 1, "net_spin_μB": 1, "structure_in_HSE06": {"point_group_within_0.04_Å": "mm2", "in_words": "One C lies between the sites, with 2 Si at 1.84 Å and 1 Ge at 1.87 Å. One Ge has 1 C at 1.87 Å and 2 Si at 2.33 Å, and lies 0.77 Å from a site of Ge, which in the perfect crystal has 4 neighbours at a mean 2.40 Å. The host's other largest moves are Si by 0.32 Å, Si by 0.32 Å, Si by 0.32 Å and Si by 0.32 Å. The largest moments, in μB, are 0.46 on C.", "nearest_atoms_Å": ["Ge -0.93 0.00 0.00", "C 0.93 0.00 0.00", "Si 1.47 -1.25 1.25", "Si 1.47 1.25 -1.25", "Si -1.81 1.53 1.53", "Si -1.81 -1.53 -1.53"]}, "Bader_charges_and_volumes_in_HSE06": "C -2.01 e and 18.7 Å³; Ge +0.02 e and 21.9 Å³; the perfect host's Ge -0.29 e and 23.2 Å³; the perfect host's Si +0.29 e and 19.6 Å³", "elastic_dipole_eV": {"HSE06": [14.7, 1.3, 1.3, 5.6, 0.0, 0.0], "DD-r²SCAN": [15.0, 1.5, 1.5, 5.6, 0.0, 0.0], "r²SCAN": [14.8, 1.4, 1.4, 5.4, 0.0, 0.0]}, "relaxation_volume_Å3": {"HSE06": 10.8, "DD-r²SCAN": 11.0, "r²SCAN": 11.2}, "relaxation_volume_with_the_Fermi_level_at_the_conduction_band_Å3": {"HSE06": 8.0, "DD-r²SCAN": 8.4, "r²SCAN": 8.4}, "slopes_of_the_formation_energy": {"meV_per_%_of_biaxial_strain": {"(0 0 1), (0 1 0)": {"HSE06": -150, "DD-r²SCAN": -155, "r²SCAN": -153}, "(1 0 0)": {"HSE06": 78, "DD-r²SCAN": 76, "r²SCAN": 76}}, "meV_per_%_of_strain_under_uniaxial_stress": {"[1 1 0], [1 -1 0], [1 0 -1], [1 0 1]": {"HSE06": -72, "DD-r²SCAN": -75, "r²SCAN": -74}, "[0 1 1]": {"HSE06": -20, "DD-r²SCAN": -21, "r²SCAN": -20}, "[0 1 -1]": {"HSE06": 95, "DD-r²SCAN": 95, "r²SCAN": 93}}}}, {"charge": 0, "net_spin_μB": 0, "structure_in_HSE06": {"point_group_within_0.04_Å": "mm2", "in_words": "One C lies between the sites, with 2 Si at 1.79 Å and 1 Ge at 1.83 Å. One Ge has 1 C at 1.83 Å and 2 Si at 2.33 Å, and lies 0.73 Å from a site of Ge, which in the perfect crystal has 4 neighbours at a mean 2.40 Å. The host's other largest moves are Si by 0.35 Å, Si by 0.35 Å, Si by 0.32 Å and Si by 0.32 Å.", "nearest_atoms_Å": ["Ge -0.92 0.00 0.00", "C 0.92 0.00 0.00", "Si 1.45 -1.21 1.21", "Si 1.44 1.21 -1.21", "Si -1.85 1.51 1.51", "Si -1.85 -1.51 -1.51"]}, "Bader_charges_and_volumes_in_HSE06": "C -2.34 e and 19.6 Å³; Ge +0.17 e and 20.9 Å³", "elastic_dipole_eV": {"HSE06": [15.0, -0.1, -0.1, 5.0, 0.0, 0.0], "DD-r²SCAN": [15.5, 0.0, 0.0, 5.1, 0.0, 0.0], "r²SCAN": [15.2, 0.0, 0.0, 5.0, 0.0, 0.0]}, "relaxation_volume_Å3": {"HSE06": 9.3, "DD-r²SCAN": 9.6, "r²SCAN": 9.7}, "slopes_of_the_formation_energy": {"meV_per_%_of_biaxial_strain": {"(0 0 1), (0 1 0)": {"HSE06": -150, "DD-r²SCAN": -155, "r²SCAN": -152}, "(1 0 0)": {"HSE06": 109, "DD-r²SCAN": 108, "r²SCAN": 106}}, "meV_per_%_of_strain_under_uniaxial_stress": {"[1 1 0], [1 -1 0], [1 0 -1], [1 0 1]": {"HSE06": -72, "DD-r²SCAN": -75, "r²SCAN": -73}, "[0 1 1]": {"HSE06": 0, "DD-r²SCAN": -1, "r²SCAN": -1}, "[0 1 -1]": {"HSE06": 105, "DD-r²SCAN": 105, "r²SCAN": 103}}}}, {"charge": -1, "net_spin_μB": 1, "structure_in_HSE06": {"point_group_within_0.04_Å": "m", "in_words": "One C lies between the sites, with 2 Si at 1.78 Å and 1 Ge at 1.87 Å. One Ge has 1 C at 1.87 Å and 2 Si at 2.32 Å, and lies 0.78 Å from a site of Ge, which in the perfect crystal has 4 neighbours at a mean 2.40 Å. The host's other largest moves are Si by 0.37 Å, Si by 0.33 Å, Si by 0.31 Å and Si by 0.31 Å. The largest moments, in μB, are 0.37 on Ge.", "nearest_atoms_Å": ["Ge -0.93 -0.08 0.09", "C 0.93 0.08 -0.09", "Si 1.47 -1.12 1.12", "Si 1.42 1.29 -1.29", "Si -1.84 1.58 1.41", "Si -1.84 -1.41 -1.58"]}, "Bader_charges_and_volumes_in_HSE06": "C -2.35 e and 19.6 Å³; Ge +0.05 e and 21.4 Å³", "elastic_dipole_eV": {"HSE06": [15.4, -1.0, -1.0, 4.9, 0.2, -0.2], "DD-r²SCAN": [15.9, -0.8, -0.8, 4.9, 0.1, -0.1], "r²SCAN": [15.6, -0.9, -0.9, 4.8, 0.1, -0.1]}, "relaxation_volume_Å3": {"HSE06": 8.3, "DD-r²SCAN": 8.8, "r²SCAN": 8.7}, "relaxation_volume_with_the_Fermi_level_at_the_conduction_band_Å3": {"HSE06": 11.2, "DD-r²SCAN": 11.4, "r²SCAN": 11.5}, "slopes_of_the_formation_energy": {"meV_per_%_of_biaxial_strain": {"(0 0 1), (0 1 0)": {"HSE06": -151, "DD-r²SCAN": -156, "r²SCAN": -153}, "(1 0 0)": {"HSE06": 129, "DD-r²SCAN": 128, "r²SCAN": 127}}, "meV_per_%_of_strain_under_uniaxial_stress": {"[1 1 0], [1 0 -1]": {"HSE06": -70, "DD-r²SCAN": -74, "r²SCAN": -73}, "[1 -1 0], [1 0 1]": {"HSE06": -75, "DD-r²SCAN": -77, "r²SCAN": -75}, "[0 1 1]": {"HSE06": 11, "DD-r²SCAN": 11, "r²SCAN": 11}, "[0 1 -1]": {"HSE06": 114, "DD-r²SCAN": 112, "r²SCAN": 111}}}}], "levels": [{"transition": "(+1/0)", "above_the_valence_band_eV": {"HSE06": 0.25, "DD-r²SCAN": 0.24, "r²SCAN": 0.08}, "growth_of_its_distance_from_the_valence_band_meV_per_GPa": {"HSE06": -10, "DD-r²SCAN": -9, "r²SCAN": -9}, "growth_of_its_distance_from_the_conduction_band_meV_per_GPa": {"HSE06": -8, "DD-r²SCAN": -7, "r²SCAN": -8}}, {"transition": "(0/-1)", "above_the_valence_band_eV": {"HSE06": 0.84, "DD-r²SCAN": 0.75, "r²SCAN": 0.58}, "growth_of_its_distance_from_the_valence_band_meV_per_GPa": {"HSE06": -6, "DD-r²SCAN": -5, "r²SCAN": -6}, "growth_of_its_distance_from_the_conduction_band_meV_per_GPa": {"HSE06": -12, "DD-r²SCAN": -11, "r²SCAN": -12}}], "agreement_of_the_methods": "Each of the defect's volumes and slopes has 3 methods. Of the 24 that aren't close to zero, they agree on every sign, and their range is a median 3% of the largest size. They agree on the order of the charges' volumes.", "series_in_HSE06": {"hydrostatic_pressure": {"volume_change_%": [-1.5, 0.0, 1.5], "pressure_GPa": [1.32, 0.0, -1.23], "band_gap_eV": [1.074, 1.096, 1.118], "charge_+1": {"change_in_formation_energy_meV": [87, 0, -85], "the_same_at_the_conduction_band_meV": [65, 0, -63], "mean_distance_from_C_to_its_2_nearest_Si_Å": [1.838, 1.843, 1.849]}, "charge_0": {"change_in_formation_energy_meV": [75, 0, -74], "mean_distance_from_C_to_its_2_nearest_Si_Å": [1.79, 1.794, 1.798]}, "charge_-1": {"change_in_formation_energy_meV": [67, 0, -67], "mean_distance_from_C_to_its_2_nearest_Si_Å": [1.778, 1.782, 1.786]}, "(+1/0)_above_the_valence_band_eV": [0.233, 0.246, 0.257], "(0/-1)_above_the_valence_band_eV": [0.835, 0.843, 0.849]}, "biaxial_strain_on_(0 0 1)_unless_another_is_named": {"strain_%": [-2.0, -1.0, 0.0, 1.0, 2.0], "stress_GPa": [-3.53, -1.71, 0.0, 1.6, 3.09], "volume_change_per_unit_strain": 1.29, "band_gap_eV": [0.855, 0.977, 1.096, 0.923, 0.755], "rise_of_the_valence_top_beyond_its_mean_slope_meV": [99, 47, 0, 88, 174], "what_spin–orbit_coupling_would_add_to_that_rise_meV": [1, 0, 0, -29, -40], "charge_+1": {"plane": ["(1 0 0)", "(1 0 0)", null, "(0 0 1)", "(0 0 1)"], "change_in_formation_energy_meV": [-75, -35, 0, -66, -140], "the_same_at_the_conduction_band_meV": [-316, -154, 0, -239, -482], "mean_distance_from_C_to_its_2_nearest_Si_Å": [1.827, 1.836, 1.843, 1.847, 1.85]}, "charge_0": {"plane": ["(1 0 0)", "(1 0 0)", null, "(0 0 1)", "(0 0 1)"], "change_in_formation_energy_meV": [-235, -113, 0, -168, -357], "mean_distance_from_C_to_its_2_nearest_Si_Å": [1.785, 1.79, 1.794, 1.801, 1.808]}, "charge_-1": {"plane": ["(1 0 0)", "(1 0 0)", null, "(0 0 1)", "(0 0 1)"], "change_in_formation_energy_meV": [-384, -183, 0, -243, -490], "mean_distance_from_C_to_its_2_nearest_Si_Å": [1.775, 1.779, 1.782, 1.786, 1.79]}, "(+1/0)_above_the_valence_band_eV": [0.085, 0.167, 0.246, 0.143, 0.029], "(0/-1)_above_the_valence_band_eV": [0.694, 0.772, 0.843, 0.768, 0.709]}, "uniaxial_stress_along_[1 1 0]_unless_another_is_named": {"strain_%": [-1.0, 0.0, 1.0], "stress_GPa": [-1.62, 0.0, 1.55], "volume_change_per_unit_strain": 0.62, "band_gap_eV": [0.991, 1.096, 1.006], "rise_of_the_valence_top_beyond_its_mean_slope_meV": [71, 0, 42], "what_spin–orbit_coupling_would_add_to_that_rise_meV": [-24, 0, -8], "charge_+1": {"direction": ["[0 1 -1]", null, "[1 1 0]"], "change_in_formation_energy_meV": [-27, 0, -35], "the_same_at_the_conduction_band_meV": [-132, 0, -125], "mean_distance_from_C_to_its_2_nearest_Si_Å": [1.837, 1.843, 1.845]}, "charge_0": {"direction": ["[0 1 -1]", null, "[1 1 0]"], "change_in_formation_energy_meV": [-108, 0, -80], "mean_distance_from_C_to_its_2_nearest_Si_Å": [1.79, 1.794, 1.797]}, "charge_-1": {"direction": ["[0 1 -1]", null, "[1 -1 0]"], "change_in_formation_energy_meV": [-188, 0, -120], "mean_distance_from_C_to_its_2_nearest_Si_Å": [1.778, 1.782, 1.784]}, "(+1/0)_above_the_valence_band_eV": [0.165, 0.246, 0.201], "(0/-1)_above_the_valence_band_eV": [0.762, 0.843, 0.802]}}, "run_times": ["HSE06 relaxation and search for lower states of the perfect supercell, in the DFT code (256 atoms): 55 s on one H200.", "HSE06 relaxation and search for lower states, in the DFT code, 3 runs (257 atoms): 60 to 67 s each on one H200.", "HSE06 relaxations and searches for lower states under strain of the perfect supercell, in the DFT code, 5 runs (256 atoms): 92 to 180 s each on one H200.", "HSE06 relaxations and searches for lower states under strain of the perfect supercell, in the DFT code (256 atoms): 103 s on one H100.", "HSE06 relaxations and searches for lower states under strain, in the DFT code (257 atoms): 439 s on one H100.", "HSE06 relaxations and searches for lower states under strain, in the DFT code, 2 runs (257 atoms): 439 to 464 s each on one H200.", "DD-r²SCAN relaxation and search for lower states of the perfect supercell, in the DFT code (256 atoms): 74 s on one H200.", "DD-r²SCAN relaxation and search for lower states, in the DFT code, 2 runs (257 atoms): 74 to 79 s each on one H200.", "DD-r²SCAN relaxation and search for lower states, in the DFT code (257 atoms): 91 s on one H100.", "r²SCAN relaxation and search for lower states of the perfect supercell, in the DFT code (256 atoms): 131 s on 32 vCPUs (AMD EPYC).", "r²SCAN relaxation and search for lower states, in the DFT code, 3 runs (257 atoms): 308 to 317 s each on 32 vCPUs (AMD EPYC)."]}